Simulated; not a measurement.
{"series": "The wires of Pt (fcc) along [110]", "what_changes": "the diameter, and with it the cross-section's shape and any surplus element", "about": "These values are gathered from the members' own records, and the series may have further members that aren't given here. A pair of members is compared in the methods that have both. The methods disagree on it if two put it in opposite orders, each by more than any stated margin, and it's otherwise too close to tell if one is within that margin. Signs are counted likewise. A percentage is null where the mean size is within the margin. Agreement between methods doesn't show that they're right.", "quantities": [{"quantity": "the ballistic conductance per area along [110], in 1/(fΩ m²)", "methods_and_checks": [{"for": ["0.46 nm, of Pt3", "0.64 nm, of Pt6", "0.74 nm, of Pt8", "1.95 nm, of Pt55"], "about": "Plane-wave DFT in VASP, for perfect, free-standing cuts through the crystal, relaxed in PBEsol in their shortest repeat, and scaled to each other method's lattice. Sizes are nominal. The ballistic conductance counts the open channels at 300 K, and isn't a resistivity. It hasn't been checked against measurements."}, {"for": ["0.98 nm, of Pt14", "1.26 nm, of Pt23", "1.72 nm, of Pt43"], "about": "Plane-wave DFT in VASP, for perfect, free-standing cuts through the crystal, relaxed in PBEsol in their shortest repeat, and scaled to each other method's lattice. PBEsol+SOC has spin–orbit coupling. Sizes are nominal. The ballistic conductance counts the open channels at 300 K, and isn't a resistivity. It hasn't been checked against measurements."}], "members": [{"member": "0.46 nm, of Pt3", "note": "The methods differ by over half on the largest moment, which is part of their spread. Its moments gain only 10 meV, on few k-points, and weren't checked on denser ones, which removed some such gains in other wires.", "PBEsol": 2.58, "r²SCAN": 1.96, "RPBE": 2.09}, {"member": "0.64 nm, of Pt6", "PBEsol": 1.68, "r²SCAN": 1.32, "RPBE": 1.44}, {"member": "0.74 nm, of Pt8", "note": "The methods differ by over half on the largest moment, which is part of their spread. In PBEsol two starts ended in different states of the spins, and this is the lowest that we found. In r²SCAN two starts ended in different states of the spins. ", "PBEsol": 1.34, "r²SCAN": 1.36, "RPBE": 1.29}, {"member": "0.98 nm, of Pt14", "PBEsol": 1.32, "r²SCAN": 1.29, "RPBE": 1.27, "PBEsol+SOC": 1.32}, {"member": "1.26 nm, of Pt23", "PBEsol": 1.42, "r²SCAN": 1.34, "RPBE": 1.32, "PBEsol+SOC": 1.25}, {"member": "1.72 nm, of Pt43", "PBEsol": 1.41, "r²SCAN": 1.33, "RPBE": 1.32, "PBEsol+SOC": 1.22}, {"member": "1.95 nm, of Pt55", "PBEsol": 1.33, "r²SCAN": 1.28, "RPBE": 1.26}], "agreement": {"margin": 0.06, "all methods": {"on_each_member's_sign": {"agree": 7, "disagree": 0}, "on_each_pair's_order": {"agree": 6, "disagree": 2, "too_close_to_tell": 13}}, "r²SCAN against PBEsol": {"on_each_member's_sign": {"agree": 7, "disagree": 0}, "on_each_pair's_order": {"agree": 6, "disagree": 0, "too_close_to_tell": 15}, "mean_difference": -0.171, "mean_absolute_difference_as_percent_of_the_mean_size": 11.2, "mean_absolute_difference_in_changes_between_members_as_percent_of_their_mean_size": 57.2}, "RPBE against PBEsol": {"on_each_member's_sign": {"agree": 7, "disagree": 0}, "on_each_pair's_order": {"agree": 11, "disagree": 0, "too_close_to_tell": 10}, "mean_difference": -0.156, "mean_absolute_difference_as_percent_of_the_mean_size": 9.8, "mean_absolute_difference_in_changes_between_members_as_percent_of_their_mean_size": 37.9}, "PBEsol+SOC against PBEsol": {"on_each_member's_sign": {"agree": 3, "disagree": 0}, "on_each_pair's_order": {"agree": 0, "disagree": 2, "too_close_to_tell": 1}, "mean_difference": -0.12, "mean_absolute_difference_as_percent_of_the_mean_size": 8.7, "mean_absolute_difference_in_changes_between_members_as_percent_of_their_mean_size": 190.0}}}, {"quantity": "the excess energy over the bulk and any surplus element, for the nominal surface, in J/m²", "methods_and_checks": [{"for": ["0.46 nm, of Pt3", "0.64 nm, of Pt6", "0.74 nm, of Pt8", "1.95 nm, of Pt55"], "about": "Plane-wave DFT in VASP, for perfect, free-standing cuts through the crystal, relaxed in PBEsol in their shortest repeat, and scaled to each other method's lattice. Sizes are nominal. The ballistic conductance counts the open channels at 300 K, and isn't a resistivity. It hasn't been checked against measurements."}, {"for": ["0.98 nm, of Pt14", "1.26 nm, of Pt23", "1.72 nm, of Pt43"], "about": "Plane-wave DFT in VASP, for perfect, free-standing cuts through the crystal, relaxed in PBEsol in their shortest repeat, and scaled to each other method's lattice. PBEsol+SOC has spin–orbit coupling. Sizes are nominal. The ballistic conductance counts the open channels at 300 K, and isn't a resistivity. It hasn't been checked against measurements."}], "members": [{"member": "0.46 nm, of Pt3", "note": "The methods differ by over half on the largest moment, which is part of their spread. Its moments gain only 10 meV, on few k-points, and weren't checked on denser ones, which removed some such gains in other wires.", "PBEsol": 2.52, "r²SCAN": 2.28, "RPBE": 1.77}, {"member": "0.64 nm, of Pt6", "PBEsol": 2.31, "r²SCAN": 2.08, "RPBE": 1.6}, {"member": "0.74 nm, of Pt8", "note": "The methods differ by over half on the largest moment, which is part of their spread. In PBEsol two starts ended in different states of the spins, and this is the lowest that we found. In r²SCAN two starts ended in different states of the spins. ", "PBEsol": 2.3, "r²SCAN": 2.09, "RPBE": 1.62}, {"member": "0.98 nm, of Pt14", "PBEsol": 2.15, "r²SCAN": 1.96, "RPBE": 1.5}, {"member": "1.26 nm, of Pt23", "PBEsol": 2.09, "r²SCAN": 1.88, "RPBE": 1.44}, {"member": "1.72 nm, of Pt43", "PBEsol": 2.08, "r²SCAN": 1.89, "RPBE": 1.44}, {"member": "1.95 nm, of Pt55", "PBEsol": 2.08, "r²SCAN": 1.89, "RPBE": 1.45}], "agreement": {"margin": 0.03, "all methods": {"on_each_member's_sign": {"agree": 7, "disagree": 0}, "on_each_pair's_order": {"agree": 17, "disagree": 0, "too_close_to_tell": 4}}, "r²SCAN against PBEsol": {"on_each_member's_sign": {"agree": 7, "disagree": 0}, "on_each_pair's_order": {"agree": 17, "disagree": 0, "too_close_to_tell": 4}, "mean_difference": -0.209, "mean_absolute_difference_as_percent_of_the_mean_size": 9.4, "mean_absolute_difference_in_changes_between_members_as_percent_of_their_mean_size": 12.6}, "RPBE against PBEsol": {"on_each_member's_sign": {"agree": 7, "disagree": 0}, "on_each_pair's_order": {"agree": 17, "disagree": 0, "too_close_to_tell": 4}, "mean_difference": -0.673, "mean_absolute_difference_as_percent_of_the_mean_size": 30.3, "mean_absolute_difference_in_changes_between_members_as_percent_of_their_mean_size": 26.6}}}]}